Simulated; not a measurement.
{"formula": "AgTeSeBr", "space_group": "P2_1/c", "property": "orbital make-up of the electronic states", "method": {"name": "r²SCAN+rVV10, with Löwdin's projections of the states", "program": "our DFT code", "known_error": "In our tests on 61 crystals, our DFT code and VASP agreed within 0.05 eV on a centre and 1 point on a share nine times in ten, but another choice of orbitals often changes a share by 10 to 60% of itself, and typically moves a centre by 0.1 eV, or by 0.3 for an early metal's d and 0.7 for a metal's p."}, "notes": ["Our DFT code projects the states on free atoms' orbitals, made orthogonal by Löwdin's method, and our own script averages over energy, so counts and shares are approximate.", "A shell's centre is the mean energy of the middle 80% of its filled states, over all its element's atoms, and its marks are the means around their 10% and 90% points. Its count includes its share of the bonds, so a formally empty shell has one too.", "The shares of the highest filled and the lowest empty state are means over any states that are degenerate with them. Those within 0.3 eV can differ, since a flatter band nearby can outweigh that state.", "The rest of the states lies in shells that aren't named, such as most elements' outer s, or in no orbital, as between the atoms. Most metals' empty p shells aren't projected on, so their neighbours' counts and shares take in part of that weight.", "These states are calculated without spin–orbit coupling, which would split Br 4p, Se 4p and Te 5p.", "The remaining notes are on the crystal's structure and ground state.", "r²SCAN+rVV10 puts Cu's and Ag's filled d levels too high, so such a compound's gap is typically 0.6 to 1.1 eV too narrow, and can close."], "values": {"filled_shells": {"Ag 4d": {"electrons_per_atom": 9.9, "centre_eV": -3.1, "lower_mark_eV": -4.1, "upper_mark_eV": -1.3}, "Te 5s": {"electrons_per_atom": 1.9, "centre_eV": -10.92, "lower_mark_eV": -14.4, "upper_mark_eV": -5.6}, "Te 5p": {"electrons_per_atom": 3.8, "centre_eV": -2.99, "lower_mark_eV": null, "upper_mark_eV": -0.3}, "Se 4p": {"electrons_per_atom": 4.3, "centre_eV": -3.02, "lower_mark_eV": null, "upper_mark_eV": -0.7}, "Br 4p": {"electrons_per_atom": 5.5, "centre_eV": -2.36, "lower_mark_eV": -4.3, "upper_mark_eV": -0.8}}, "shares_within_0.3_eV_of_the_valence_band_top_percent": {"Te 5p": 44, "Se 4p": 18, "Br 4p": 18, "Ag 4d": 16, "the rest": 4}, "shares_within_0.3_eV_of_the_conduction_band_bottom_percent": {"Te 5p": 52, "Se 4p": 24, "Br 4p": 6, "Ag 4d": 2, "the rest": 15}, "shares_of_the_highest_filled_state_percent": {"Te 5p": 47, "Se 4p": 21, "Ag 4d": 16, "Br 4p": 13, "the rest": 3}, "shares_of_the_lowest_empty_state_percent": {"Te 5p": 55, "Se 4p": 20, "Br 4p": 5, "Ag 4d": 3, "the rest": 16}}, "structure": {"cell": {"a": 8.751, "b": 4.612, "c": 12.769, "beta": 117.42}, "sites": [["Ag", "4e", 0.1995, 0.086, 0.2578], ["Te", "4e", 0.2925, -0.0052, 0.642], ["Se", "4e", 0.453, 0.7005, 0.3549], ["Br", "4e", 0.0994, 0.1652, 0.9038]], "relaxed_in": "r²SCAN+rVV10", "starting_structure": "a guess, made by putting other elements into another crystal's structure, and relaxing or resizing it with learned potentials"}, "ground_state": {"method": "r²SCAN+rVV10", "program": "our DFT code", "energy_above_hull_meV_per_atom": 0, "magnetic_order": "none"}, "notes_on_the_results": {"notes": ["Part of Te 5p lies far down, among the s bands, which pull its lower mark down to −6.9 eV, so that isn't given as a value.", "Part of Se 4p lies far down, among the s bands, which pull its lower mark down to −6.2 eV, so that isn't given as a value.", "Energies are from the valence-band top, and states are counted down to −12 eV, or −17 for Te 5s, Te 5p, Se 4p and Br 4p. A shell may have gaps between its marks, so its centre is a mean and needn't be a level. Weight in a distant band can pull a mark far out, and the centre too."]}, "run_times": {"this_property": ["Our DFT code, r²SCAN+rVV10 single point with density of states (16 atoms, 54 k-points, 420-point k-mesh for the density of states): 64 s on 16 vCPUs (Intel Xeon)."]}}